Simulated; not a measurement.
{"material": "F-43m AgI(110) on I4₁/amd HfSiO₄(101)", "family": "junctions of semiconductors and insulators", "design": {"substrate": "HfSiO4", "film": "AgI", "fit": 1}, "method": "One abrupt interface between two stoichiometric slabs in vacuum, at 0 K, with the film strained to the substrate. Each crystal was relaxed beforehand in r²SCAN+rVV10 in VASP. The learned potential PET-MAD ranked its faces and endings, and with D3 chose the arrangement, and but for a ferromagnet set the film's thinning and inner displacements and each slab's far face, which DFT holds as they are. r²SCAN+rVV10 in our DFT code (PAW, 480 eV, dipole correction) relaxed up to 6 Å on each side of the interface, and the same atoms of each slab alone, for up to three pairs of endings. The values are those of the pair with the highest work of separation less what its two cuts cost in the potential. Band edges are those of the unstrained bulk crystals in HSE06, plus any spin–orbit shift from r²SCAN in VASP, lined up by the atoms' potentials in each slab's middle, and followed to the interface along any field there.", "check_against_measurements": {"summary": "The valence offsets were compared with published measurements on 103 pairs, whatever face was measured, and the conduction offsets on 40, many of them derived from measured gaps. They were 0.91 and 0.93 eV off (root mean square). Half of the valence offsets were within 0.38 eV, but 19 missed by over 1 eV, and the worst by 3.9 eV. Sorted afterwards, those with a face that is said to be made neutral by a partly filled plane, or with a warning of a field, did no better than predicting no change, and those with a gap of over 6 eV were about 1.2 eV off. The work and the dipole are unchecked. About a fifth of the library was added after this comparison: most of its magnets, ordered alloys and semimetals, every crystal of over 24 atoms, and those with Pr, Nd or a noble gas.", "properties": {"valence offset": {"bar": "missed, with a mean error in a change of 0.92 eV, against a bar of 0.35 and 1.76 for predicting no change", "least_change_taken_as_resolved": "0.95 eV"}, "conduction offset": {"bar": "missed, with a mean error in a change of 0.70 eV, against a bar of 0.35 and 1.42 for predicting no change", "least_change_taken_as_resolved": "0.95 eV"}}}, "known_limit": "Our DFT code often warns that a k-mesh, which is shifted off Γ, lacks the crystal's symmetry. For 107 bulk crystals with that warning, the HSE06 gaps were within 0.1 eV of VASP's. Its effect on the slabs is untested.", "warnings": ["Nothing tests whether the two crystals would react, or whether this interface could be grown. Other faces, endings or oxygen contents can give very different values."], "caution": "Some of these results are doubtful; see the notes after them.", "substrate": {"formula": "HfSiO4", "space_group": "I4_1/amd", "lattice_lengths_A": [6.557, 6.557, 5.963], "face": "(101)", "cells_in_the_ending": 1, "outer_planes_before_relaxing": "Hf, O₃ at 0.4 Å, SiO at 1.1 Å, SiO at 2.2 Å", "hse06_gap_eV": 7.29, "spin_orbit_coupling_included": true, "bare_ionisation_energy_eV": 7.26, "bare_electron_affinity_eV": -0.03}, "film": {"formula": "AgI", "space_group": "F-43m", "lattice_lengths_A": [6.512, 6.512, 6.512], "face": "(110)", "cells_in_the_ending": 1, "outer_planes_before_relaxing": "AgI, AgI at 2.3 Å", "hse06_gap_eV": 2.28, "spin_orbit_coupling_included": true, "bare_ionisation_energy_eV": 6.22, "bare_electron_affinity_eV": 3.94}, "fit": "2 cells of AgI(110) on 2 of HfSiO₄(101), with [001] along [010], in 58.1 Å² and 152 atoms; the film is strained by +0.7% and −3.8% in the plane and +1.7% along its normal", "values": {"valence_offset_eV": 1.8, "conduction_offset_eV": -3.22, "work_of_separation_J_per_m2": 0.6, "shortest_distance_across_A": 2.34, "interface_dipole_eV": 0.75, "alignment": "straddling (type I), with the lower conduction edge in AgI and the higher valence edge in AgI"}, "standard_errors": {}, "definitions": {"valence_offset_eV": "The film's valence edge less the substrate's.", "conduction_offset_eV": "The film's conduction edge less the substrate's.", "work_of_separation_J_per_m2": "The energy to part the interface into two relaxed slabs, with the film still strained.", "shortest_distance_across_A": "The shortest distance between an atom of the substrate and one of the film.", "interface_dipole_eV": "How far joining raises the film's levels against the substrate's, from where a common vacuum level puts them."}, "search": ["the learned potential PET-MAD, with D3's dispersion, relaxed 32 placings, and has a work of separation of 0.57 J/m² for this one", "HfSiO₄ ends, before relaxing and in one cell of its face, in Hf, O₃ at 0.4 Å, SiO at 1.1 Å, SiO at 2.2 Å", "AgI ends, before relaxing and in one cell of its face, in AgI, AgI at 2.3 Å"], "other_endings": [], "bonding": "shortest distance across 2.34 Å (Ag–O, the film's atom first); contacts within 1.17 times their covalent radii and 0.7 Å of both atoms' shortest: Ag–O 5.2 per nm² at 2.34–2.45 Å, I–Hf 5.2 per nm² at 3.09–3.26 Å", "structure": {"cell_A": [[-3.9, 5.271, 0.0], [-7.125, -5.271, 0.0], [0.0, 0.0, 53.76]], "symbols": "Hf O O O O Si Si O O O O Hf Hf O O O O Si Si O O O O Hf Hf O O O O Si Si O O O O Hf Hf O O O O Si Si O O O O Hf Hf O O O O Si Si O O O O Hf Hf O O O O Si Si O O O O Hf Hf O O O O Si Si O O O O Hf Hf O O O O Si Si O O O O Hf Hf O O O O Si Si O O O O Hf Hf O O O O Si Si O O O O Hf Ag I Ag I Ag I Ag I Ag I Ag I Ag I Ag I Ag I Ag I Ag I Ag I Ag I Ag I Ag I Ag I", "substrate_atoms": 120, "positions_from_the_learned_potential_A": [[-8.14, -1.94, 7.58], [-9.51, -0.5, 7.41], [-7.16, -3.67, 7.41], [-2.64, 2.13, 7.87], [-6.58, -0.79, 8.23], [-5.23, 0.2, 8.15], [-2.56, 2.19, 9.45], [-8.35, -2.1, 9.59], [-5.11, 0.3, 9.83], [-3.82, 2.77, 10.26], [-2.38, 0.81, 10.26], [-6.82, -0.97, 10.54], [-4.12, 1.03, 11.62], [-7.16, -2.73, 11.97], [-8.61, -0.78, 11.97], [-5.86, -0.26, 12.23], [-2.65, 2.11, 12.72], [-8.47, -2.19, 12.74], [-5.72, -0.15, 13.84], [-4.41, 0.81, 13.86], [-8.34, -2.09, 14.35], [-1.51, 0.39, 14.64], [-3.97, 3.71, 14.64], [-2.96, 1.89, 14.95], [-7.33, -1.35, 16.05], [-3.27, 0.15, 16.35], [-4.71, 2.1, 16.35], [-1.96, 2.63, 16.64], [-5.88, -0.27, 17.13], [-4.58, 0.69, 17.15], [-8.94, -2.54, 18.25], [-7.64, -1.57, 18.27], [-4.44, 0.8, 18.76], [-3.12, 3.28, 19.05], [-1.68, 1.33, 19.05], [-6.19, -0.5, 19.36], [-3.43, 1.54, 20.46], [-6.5, -2.24, 20.77], [-7.94, -0.29, 20.77], [-5.18, 0.24, 21.05], [-1.98, 2.61, 21.54], [-7.8, -1.69, 21.56], [-5.04, 0.35, 22.67], [-3.74, 1.31, 22.68], [-7.67, -1.6, 23.18], [-0.84, 0.89, 23.45], [-3.3, 4.21, 23.45], [-2.28, 2.39, 23.78], [-6.68, -0.87, 24.87], [-2.58, 0.66, 25.15], [-4.04, 2.61, 25.16], [-8.41, -2.17, 25.54], [-5.18, 0.23, 25.85], [-3.87, 1.21, 25.95], [-8.26, -2.05, 27.18], [-6.93, -1.06, 27.11], [-3.76, 1.26, 27.53], [-9.54, -1.4, 27.91], [-7.99, -3.44, 27.97], [-5.4, 0.1, 27.96], [-6.52, 3.33, 7.58], [-3.99, -0.5, 7.41], [-5.54, 1.6, 7.41], [-8.15, 2.13, 7.87], [-1.06, -0.79, 8.23], [-10.75, 0.2, 8.15], [-4.17, -3.08, 9.45], [-2.84, -2.1, 9.59], [-6.72, -4.97, 9.83], [-5.44, -2.5, 10.26], [-7.89, 0.81, 10.26], [-1.31, -0.97, 10.54], [-5.74, -4.24, 11.62], [-5.55, 2.54, 11.97], [-3.1, -0.78, 11.97], [-0.35, -0.26, 12.23], [-8.17, 2.11, 12.72], [-2.96, -2.19, 12.74], [-4.11, 5.12, 13.84], [-6.03, -4.46, 13.86], [-2.82, -2.09, 14.35], [-7.02, 0.39, 14.64], [-5.58, -1.56, 14.64], [-4.58, -3.38, 14.95], [-1.82, -1.35, 16.05], [-8.78, 0.15, 16.35], [-6.33, -3.17, 16.35], [-3.57, -2.64, 16.64], [-4.27, 5.0, 17.13], [-6.19, -4.58, 17.15], [-3.43, -2.54, 18.25], [-2.13, -1.57, 18.27], [-6.05, -4.47, 18.76], [-4.74, -1.99, 19.05], [-7.19, 1.33, 19.05], [-0.68, -0.5, 19.36], [-5.04, -3.73, 20.46], [-4.88, 3.03, 20.77], [-2.43, -0.29, 20.77], [-6.8, -5.03, 21.05], [-7.49, 2.61, 21.54], [-2.29, -1.69, 21.56], [-6.66, -4.92, 22.67], [-5.35, -3.96, 22.68], [-2.16, -1.6, 23.18], [-6.35, 0.89, 23.45], [-4.91, -1.07, 23.44], [-3.9, -2.88, 23.78], [-1.17, -0.86, 24.85], [-8.09, 0.66, 25.19], [-5.63, -2.66, 25.19], [-2.91, -2.1, 25.54], [-6.8, -5.02, 25.88], [-9.36, 1.22, 26.0], [-2.79, -2.03, 27.19], [-1.46, -1.06, 27.21], [-9.29, 1.27, 27.6], [-4.05, -1.41, 27.99], [-6.45, 1.81, 27.88], [-10.94, 0.03, 27.93], [-2.2, -0.74, 44.8], [-11.02, -0.01, 46.35], [-3.11, 4.13, 43.96], [-3.8, 1.34, 43.72], [-2.83, -0.0, 41.45], [-3.92, 5.19, 41.45], [-3.0, 3.95, 39.11], [-3.75, 1.24, 39.11], [-2.83, -0.0, 36.77], [-3.92, 5.19, 36.77], [-3.0, 3.95, 34.43], [-3.75, 1.24, 34.43], [-2.57, 0.07, 32.04], [-3.86, 5.16, 31.15], [-1.92, 2.33, 30.07], [-4.43, 1.48, 30.58], [-5.76, -3.37, 44.8], [-7.45, 2.63, 46.35], [-6.68, 1.5, 43.96], [-7.36, -1.29, 43.72], [-6.39, -2.64, 41.45], [-7.48, 2.55, 41.45], [-6.56, 1.31, 39.11], [-7.31, -1.4, 39.11], [-6.39, -2.64, 36.77], [-7.48, 2.55, 36.77], [-6.56, 1.31, 34.43], [-7.31, -1.4, 34.43], [-6.53, -2.83, 32.07], [-3.73, -2.51, 32.26], [-4.41, -3.23, 29.59], [-7.26, -0.74, 30.37]], "relaxed_positions_A": [[-8.14, -1.94, 7.58], [-9.51, -0.5, 7.41], [-7.16, -3.67, 7.41], [-2.64, 2.13, 7.87], [-6.58, -0.79, 8.23], [-5.23, 0.2, 8.15], [-2.56, 2.19, 9.45], [-8.35, -2.1, 9.59], [-5.11, 0.3, 9.83], [-3.82, 2.77, 10.26], [-2.38, 0.81, 10.26], [-6.82, -0.97, 10.54], [-4.12, 1.03, 11.62], [-7.16, -2.73, 11.97], [-8.61, -0.78, 11.97], [-5.86, -0.26, 12.23], [-2.65, 2.11, 12.72], [-8.47, -2.19, 12.74], [-5.72, -0.15, 13.84], [-4.41, 0.81, 13.86], [-8.34, -2.09, 14.35], [-1.51, 0.39, 14.64], [-3.97, 3.71, 14.64], [-2.96, 1.89, 14.95], [-7.33, -1.35, 16.05], [-3.27, 0.15, 16.35], [-4.71, 2.1, 16.35], [-1.96, 2.63, 16.64], [-5.88, -0.27, 17.13], [-4.58, 0.69, 17.15], [-8.94, -2.54, 18.25], [-7.64, -1.57, 18.27], [-4.44, 0.8, 18.76], [-3.12, 3.28, 19.05], [-1.68, 1.33, 19.05], [-6.19, -0.5, 19.36], [-3.43, 1.54, 20.46], [-6.5, -2.24, 20.77], [-7.94, -0.29, 20.77], [-5.18, 0.24, 21.05], [-1.98, 2.61, 21.54], [-7.8, -1.69, 21.56], [-5.04, 0.35, 22.67], [-3.74, 1.31, 22.68], [-7.67, -1.6, 23.18], [-0.84, 0.89, 23.45], [-3.3, 4.21, 23.45], [-2.28, 2.39, 23.78], [-6.68, -0.87, 24.87], [-2.58, 0.66, 25.15], [-4.04, 2.61, 25.16], [-8.41, -2.17, 25.54], [-5.19, 0.23, 25.85], [-3.88, 1.21, 25.95], [-8.26, -2.05, 27.17], [-6.93, -1.07, 27.11], [-3.77, 1.26, 27.53], [-9.54, -1.4, 27.9], [-7.99, -3.45, 27.96], [-5.4, 0.1, 27.97], [-6.52, 3.33, 7.58], [-3.99, -0.5, 7.41], [-5.54, 1.6, 7.41], [-8.15, 2.13, 7.87], [-1.06, -0.79, 8.23], [-10.75, 0.2, 8.15], [-4.17, -3.08, 9.45], [-2.84, -2.1, 9.59], [-6.72, -4.97, 9.83], [-5.44, -2.5, 10.26], [-7.89, 0.81, 10.26], [-1.31, -0.97, 10.54], [-5.74, -4.24, 11.62], [-5.55, 2.54, 11.97], [-3.1, -0.78, 11.97], [-0.35, -0.26, 12.23], [-8.17, 2.11, 12.72], [-2.96, -2.19, 12.74], [-4.11, 5.12, 13.84], [-6.03, -4.46, 13.86], [-2.82, -2.09, 14.35], [-7.02, 0.39, 14.64], [-5.58, -1.56, 14.64], [-4.58, -3.38, 14.95], [-1.82, -1.35, 16.05], [-8.78, 0.15, 16.35], [-6.33, -3.17, 16.35], [-3.57, -2.64, 16.64], [-4.27, 5.0, 17.13], [-6.19, -4.58, 17.15], [-3.43, -2.54, 18.25], [-2.13, -1.57, 18.27], [-6.05, -4.47, 18.76], [-4.74, -1.99, 19.05], [-7.19, 1.33, 19.05], [-0.68, -0.5, 19.36], [-5.04, -3.73, 20.46], [-4.88, 3.03, 20.77], [-2.43, -0.29, 20.77], [-6.8, -5.03, 21.05], [-7.49, 2.61, 21.54], [-2.29, -1.69, 21.56], [-6.66, -4.92, 22.67], [-5.35, -3.96, 22.68], [-2.15, -1.59, 23.18], [-6.35, 0.89, 23.45], [-4.91, -1.07, 23.44], [-3.9, -2.88, 23.79], [-1.17, -0.86, 24.85], [-8.09, 0.66, 25.19], [-5.63, -2.67, 25.18], [-2.9, -2.1, 25.54], [-6.8, -5.03, 25.88], [-9.37, 1.22, 26.0], [-2.79, -2.03, 27.19], [-1.46, -1.06, 27.22], [-9.3, 1.27, 27.6], [-4.05, -1.41, 27.98], [-6.46, 1.81, 27.88], [-10.94, 0.03, 27.94], [-2.23, -0.75, 44.77], [-11.04, -0.02, 46.32], [-3.14, 4.12, 43.93], [-3.83, 1.33, 43.69], [-2.86, -0.02, 41.42], [-3.94, 5.18, 41.42], [-3.03, 3.94, 39.08], [-3.78, 1.22, 39.08], [-2.86, -0.02, 36.74], [-3.94, 5.18, 36.74], [-3.03, 3.94, 34.4], [-3.78, 1.22, 34.4], [-2.55, 0.09, 32.01], [-3.83, 5.12, 31.2], [-1.93, 2.31, 30.05], [-4.46, 1.48, 30.57], [-5.79, -3.39, 44.77], [-7.48, 2.62, 46.32], [-6.7, 1.49, 43.93], [-7.39, -1.31, 43.69], [-6.42, -2.65, 41.42], [-7.51, 2.54, 41.42], [-6.59, 1.3, 39.08], [-7.34, -1.41, 39.08], [-6.42, -2.65, 36.74], [-7.51, 2.54, 36.74], [-6.59, 1.3, 34.4], [-7.34, -1.41, 34.4], [-6.53, -2.86, 32.04], [-3.73, -2.49, 32.26], [-4.45, -3.21, 29.6], [-7.25, -0.76, 30.36]], "largest_force_eV_per_A": 0.028}, "notes_on_the_results": {"warnings": ["The interface has rearranged, moving an atom of Ag in AgI by 2.0 Å. The work includes that, and another search could end elsewhere."]}, "run_times": ["structure search with the learned potential PET-MAD and D3 (152 atoms): 501 s on 16 vCPUs (AMD EPYC).", "r²SCAN+rVV10 potentials and edges of a bulk crystal in our DFT code, 2 runs (2 to 12 atoms): 6 to 7 s each on 16 vCPUs (AMD EPYC).", "HSE06 band edges of a bulk crystal in our DFT code, 2 runs (2 to 12 atoms): 8 to 29 s each on 16 vCPUs (AMD EPYC, Intel Xeon).", "r²SCAN+rVV10 relaxation of a slab in our DFT code, 3 runs (32 to 152 atoms): 104 to 314 s each on 16 vCPUs (AMD EPYC, Intel Xeon).", "r²SCAN+rVV10 single point of a slab in our DFT code, 3 runs (32 to 152 atoms): 29 to 249 s each on 16 vCPUs (AMD EPYC)."]}